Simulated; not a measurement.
{"formula": "Fr2SiSe4", "space_group": "C2/m", "property": "relaxed structure and formation energy", "method": {"name": "r²SCAN+rVV10", "program": "dft", "known_error": "On compounds with a large volume per atom in our tests, it missed measured formation enthalpies by 0.06 eV per atom and volumes by 1.7% on average."}, "notes": ["A learned potential took the relaxation's first steps, and DFT finished it. No distortion of lower symmetry was looked for, except any that an order of spins or orbitals brings, so the crystal may be unstable against one.", "The values with spin–orbit coupling rest on a further run, with no atom moved. All the others leave it out.", "The hull is built from a list of measured and predicted phases of these elements, in the same method. Most of those were relaxed by a learned potential and then loosely by DFT, which in a few left the potential's cell as it was.", "A label such as Fr1 counts that element's sites, in the structure's order.", "Our list of phases has no other structure of this formula, so none was compared.", "Nearly all the compounds of Fr from which the hull is built are copies of like elements' compounds, so a missing competing phase is likelier than usual.", "Francium has no stable isotope, so this crystal is radioactive.", "The gap in r²SCAN+rVV10 is typically 20 to 30% too narrow, by our tests."], "values": {"formation_energy_eV_per_atom": -1.008, "energy_above_hull_meV_per_atom": 0, "band_gap_eV": 2.21, "gap_is_direct": false, "least_direct_gap_eV": 2.23, "density_g_per_cm3": 5.17, "volume_Å3_per_atom": 36.26, "magnetic_order": "none", "formation_energy_with_spin_orbit_eV_per_atom": -1.009, "band_gap_with_spin_orbit_eV": 2.17, "least_direct_gap_with_spin_orbit_eV": 2.2, "dimensions_of_bonding": 3, "is_polar": false, "nearest_neighbours_Å": {"Si–Se": 2.2, "Fr–Se": 3.69}, "neighbours": {"Fr1": "9 Se at 3.69 to 3.93 Å", "Fr2": "9 Se at 3.73 to 3.88 Å", "Si": "4 Se (1 at 2.20, 1 at 2.22 and 2 at 2.33 Å) [SiSe₄ tetrahedron, angles 98 to 125°]", "Se1": "1 Si at 2.22 Å and 5 Fr at 3.69 to 3.88 Å", "Se2": "1 Si at 2.20 Å and 5 Fr at 3.73 to 3.87 Å", "Se3": "1 Si at 2.33 Å, 1 Se at 2.39 Å (Si–Se–Se 103°) and 4 Fr at 3.80 to 3.93 Å"}, "lowest_mixture_of_other_formulas": [{"formula": "Fr2SiSe3", "space_group": "C2/m", "share_of_atoms": 0.612, "formation_energy_eV_per_atom": -1.142, "structure_is_by_analogy": true}, {"formula": "FrSe4", "space_group": "Pbcm", "share_of_atoms": 0.204, "formation_energy_eV_per_atom": -0.508, "structure_is_by_analogy": true}, {"formula": "Fr2Si2Se5", "space_group": "C2/c", "share_of_atoms": 0.184, "formation_energy_eV_per_atom": -0.971, "structure_is_by_analogy": true}], "energy_above_that_mixture_meV_per_atom": -27}, "structure": {"cell": {"a": 15.345, "b": 7.663, "c": 10.169, "beta": 121.89}, "sites": [["Fr", "4i", 0.0866, 0, 0.3529], ["Fr", "4i", 0.3406, 0, 0.2223], ["Si", "4i", 0.3449, 0, 0.8037], ["Se", "4i", 0.1904, 0, 0.7736], ["Se", "4i", 0.3727, 0, 0.6122], ["Se", "8j", 0.0875, 0.2578, 0.0347]], "relaxed_in": "r²SCAN+rVV10", "before_relaxation": {"source": "a guess, made by putting other elements into another crystal's structure, with its cell estimated from like compounds, by learned potentials and a fit to DFT's volumes", "space_group": "C2/m", "cell": {"a": 15.525, "b": 7.821, "c": 10.381, "beta": 121.98}, "sites": [["Fr", "4i", 0.0897, 0, 0.3531], ["Fr", "4i", 0.3385, 0, 0.2143], ["Si", "4i", 0.3448, 0, 0.7988], ["Se", "4i", 0.1885, 0, 0.7656], ["Se", "4i", 0.3751, 0, 0.611], ["Se", "8j", 0.0892, 0.2591, 0.0394]]}}, "notes_on_the_results": {"notes": ["The formation energy is relative to bcc Fr (a calculated form, as the solid has never been made), diamond Si and trigonal Se.", "The relaxed crystal is itself among the listed phases, one built by analogy with a form of Cs₂SiSe₄.", "No moments survive from a start with parallel spins.", "The band gap is indirect, from the zone-boundary point k = (1, 0, −0.5) to a point near k = (0.67, 0, −0.25). At their nearest, the two edges' k-points lie 0.17 Å⁻¹ apart. The least direct gap lies at the zone-boundary point k = (1, 0, −0.5). Here k is in the reciprocal axes of the conventional cell."]}, "run_times": {"relaxation_and_ground_state": ["The learned potential PET-MAD, first guess at the structure, which DFT may not use (14 atoms): 15 s on 4 vCPUs (AMD EPYC).", "r²SCAN+rVV10 single point (14 atoms, 24 k-points, spin-polarised): 53 s on 16 vCPUs (Intel Xeon).", "r²SCAN+rVV10 single point (14 atoms, 16 k-points): 83 s on 4 vCPUs (Intel Xeon).", "r²SCAN+rVV10 relaxation, 2 runs (14 atoms): 82 s (96 k-points, 2 steps) and 2.7 min (24 k-points, 8 steps) on 16 vCPUs (Intel Xeon).", "r²SCAN+rVV10 single point with band energies, 3 runs (14 atoms, 24 k-points): from 45 s (bands at 37 k-points) to 54 s (bands at 60 k-points) on 16 vCPUs (Intel Xeon), summing to 2.4 min.", "r²SCAN+rVV10+SOC single point with band energies (14 atoms, 16 k-points, bands at 11 k-points): 3.7 min on 16 vCPUs (Intel Xeon).", "Together these used 3.1 vCPU-hours."]}}